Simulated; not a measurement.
{"formula": "Mn6AlSi", "space_group": "P4/mmm", "property": "orbital make-up of the electronic states", "method": {"name": "r²SCAN, with Löwdin's projections of the states", "program": "our DFT code", "known_error": "In our tests on 61 crystals, our DFT code and VASP agreed within 0.05 eV on a centre and 1 point on a share nine times in ten, but another choice of orbitals often changes a share by 10 to 60% of itself, and typically moves a centre by 0.1 eV, or by 0.3 for an early metal's d and 0.7 for a metal's p."}, "notes": ["Our DFT code projects the states on free atoms' orbitals, made orthogonal by Löwdin's method, and our own script averages over energy, so counts and shares are approximate.", "A shell's centre is the mean energy of the middle 80% of its filled states, over all its element's atoms, and its marks are the means around their 10% and 90% points. Its count includes its share of the bonds, so a formally empty shell has one too.", "Energies are from the Fermi level, and states are counted down to −12 eV, or −17 for Al 3p and Si 3p. A shell may have gaps between its marks, so its centre is a mean and needn't be a level. Weight in a distant band can pull a mark far out, and the centre too.", "Densities of states are of both spins, and are converged to about 5%, except beside narrow peaks and in dips. Those at the Fermi level are averaged over about 0.1 eV, so beside a steep edge they take in its tail.", "The rest of the states lies in shells that aren't named, such as most elements' outer s, or in no orbital, as between the atoms. Most metals' empty p shells aren't projected on, so their neighbours' counts and shares take in part of that weight.", "The remaining notes are on the crystal's structure and ground state.", "r²SCAN can give a metal moments that are too large, or that the real one lacks, and can choose the wrong order.", "r²SCAN's large moments on Mn made several metals' volumes over 5% too large in our tests."], "caution": "The crystal's structure or ground state is in some doubt; see the notes after the results.", "values": {"filled_shells": {"Mn 3d": {"electrons_per_atom": 5.7, "centre_eV": -2.79, "lower_mark_eV": -4.6, "upper_mark_eV": -0.8}, "Al 3p": {"electrons_per_atom": 2.7, "centre_eV": -3.52, "lower_mark_eV": -6.4, "upper_mark_eV": -0.9}, "Si 3p": {"electrons_per_atom": 3.4, "centre_eV": -4.07, "lower_mark_eV": -6.4, "upper_mark_eV": -1.0}}, "states_at_the_fermi_level_per_eV_per_atom": 0.46, "mean_states_per_eV_per_atom_in_ranges_from_the_fermi_level": {"−1.5 to 0 eV": 0.75, "−0.3 to 0 eV": 0.57, "0 to 0.3 eV": 0.55, "0 to 1.5 eV": 0.8}, "shares_at_the_fermi_level_percent": {"Mn 3d": 75, "Al 3p": 6, "Si 3p": 4, "the rest": 15}, "states_at_the_fermi_level_per_eV_per_atom_of_its_element": {"Mn 3d": 0.46, "Al 3p": 0.22, "Si 3p": 0.16}}, "structure": {"cell": {"a": 3.698, "c": 7.65}, "sites": [["Mn", "1a", 0, 0, 0], ["Mn", "1b", 0, 0, 0.5], ["Mn", "4i", 0, 0.5, 0.2557], ["Al", "1c", 0.5, 0.5, 0], ["Si", "1d", 0.5, 0.5, 0.5]], "relaxed_in": "r²SCAN", "starting_structure": "a guess, made by putting other elements into another crystal's structure, and relaxing or resizing it with learned potentials"}, "ground_state": {"method": "r²SCAN", "program": "our DFT code", "energy_above_hull_meV_per_atom": 48, "magnetic_order": "ferrimagnetic", "kind_of_order_is_decided_in_this_method": false}, "notes_on_the_results": {"notes": ["Within 1.5 eV of the Fermi level the density of states, per eV and atom and averaged over about 0.1 eV, is highest (1.03) at the upper end of that range. Within 1.5 eV of the Fermi level it is lowest (0.46) at the Fermi level.", "The remaining notes are on the crystal's structure and ground state.", "The magnetic order is undecided, since the lowest states are too close to rank with confidence.", "In its magnetic order, a distortion shifts atoms by up to 0.02 Å, which is averaged out in the structure that is given."]}, "run_times": {"this_property": ["Our DFT code, r²SCAN single point with density of states (8 atoms, 500 k-points, 2,916-point k-mesh for the density of states, spin-polarised): 42 s on 16 vCPUs (AMD EPYC)."]}}